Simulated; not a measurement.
{"formula": "Sc8NiGa3", "space_group": "P6_3mc", "property": "orbital make-up of the electronic states", "method": {"name": "r²SCAN, with Löwdin's projections of the states", "program": "our DFT code", "known_error": "In our tests on 61 crystals, our DFT code and VASP agreed within 0.05 eV on a centre and 1 point on a share nine times in ten, but another choice of orbitals often changes a share by 10 to 60% of itself, and typically moves a centre by 0.1 eV, or by 0.3 for an early metal's d and 0.7 for a metal's p."}, "notes": ["Our DFT code projects the states on free atoms' orbitals, made orthogonal by Löwdin's method, and our own script averages over energy, so counts and shares are approximate.", "A shell's centre is the mean energy of the middle 80% of its filled states, over all its element's atoms, and its marks are the means around their 10% and 90% points. Its count includes its share of the bonds, so a formally empty shell has one too.", "Energies are from the Fermi level, and states are counted down to −12 eV, or −17 for Sc 3d, Ga 4s and Ga 4p. A shell may have gaps between its marks, so its centre is a mean and needn't be a level. Weight in a distant band can pull a mark far out, and the centre too.", "Densities of states are of both spins, and are converged to about 5%, except beside narrow peaks and in dips. Those at the Fermi level are averaged over about 0.1 eV, so beside a steep edge they take in its tail.", "The rest of the states lies in shells that aren't named, such as most elements' outer s, or in no orbital, as between the atoms. Most metals' empty p shells aren't projected on, so their neighbours' counts and shares take in part of that weight.", "The d shell of Sc is wide enough to take in part of the neighbours' states, so its weight in the filled states and at the Fermi level can be too high."], "caution": "The crystal's structure or ground state is in some doubt; see the notes after the results.", "structure": {"cell": {"a": 9.415, "c": 6.27}, "sites": [["Sc", "2a", 0, 0, 0], ["Sc", "2b", "1/3", "2/3", 0.1114], ["Sc", "6c", 0.1724, 0.8276, 0.7695], ["Sc", "6c", 0.4706, 0.5294, 0.4802], ["Ni", "2b", "1/3", "2/3", 0.7161], ["Ga", "6c", 0.1645, 0.8355, 0.2395]], "relaxed_in": "r²SCAN", "starting_structure": "a guess, made by putting other elements into another crystal's structure, and relaxing or resizing it with learned potentials"}, "values": {"filled_shells": {"Sc 3d": {"electrons_per_atom": 1.8, "centre_eV": -1.63, "lower_mark_eV": -4.1, "upper_mark_eV": -0.5}, "Ni 3d": {"electrons_per_atom": 8.8, "centre_eV": -2.52, "lower_mark_eV": -2.9, "upper_mark_eV": -1.9}, "Ga 4s": {"electrons_per_atom": 1.3, "centre_eV": -6.68, "lower_mark_eV": -7.6, "upper_mark_eV": -4.4}, "Ga 4p": {"electrons_per_atom": 2.9, "centre_eV": -2.13, "lower_mark_eV": -3.8, "upper_mark_eV": -0.9}}, "states_at_the_fermi_level_per_eV_per_atom": 0.47, "mean_states_per_eV_per_atom_in_ranges_from_the_fermi_level": {"−1.5 to 0 eV": 0.68, "−0.3 to 0 eV": 0.29, "0 to 0.3 eV": 0.8, "0 to 1.5 eV": 1.21}, "shares_at_the_fermi_level_percent": {"Sc 3d": 79, "Ga 4p": 7, "Ni 3d": 4, "the rest": 9}, "states_at_the_fermi_level_per_eV_per_atom_of_its_element": {"Sc 3d": 0.55, "Ni 3d": 0.22, "Ga 4s": 0.004, "Ga 4p": 0.14}}, "ground_state": {"method": "r²SCAN", "program": "our DFT code", "energy_above_hull_meV_per_atom": 0, "magnetic_order": "antiferromagnetic"}, "notes_on_the_results": {"notes": ["Within 1.5 eV of the Fermi level the density of states, per eV and atom and averaged over about 0.1 eV, is highest (1.71) at +0.75 eV. Within 1.5 eV of the Fermi level it is lowest (0.20) at −0.25 eV.", "The remaining notes are on the crystal's structure and ground state.", "DFT often gives a metal weak moments that the real one lacks, so this one's may not be real."]}, "run_times": {"this_property": ["Our DFT code, r²SCAN single point with density of states (48 atoms, 72 k-points, 308-point k-mesh for the density of states, spin-polarised): 25 min on 16 vCPUs (Intel Xeon)."]}}